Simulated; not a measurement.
{"property": "wetting of a surface by a metal: the energies of its first pseudomorphic layers", "metal": "Hf", "substrate": "W(100)", "series": ["Whole layers on W(100), by the metal", "Whole layers of Hf, by the substrate"], "slab": "The slab was cut from the bulk crystal, and its lowest 2 atoms are held. Its cell has 10 atoms.", "method": "Plane-wave PAW DFT, with a dipole correction, a 15×15 k-mesh and 0.15 eV of Gaussian smearing, from which the energies are extrapolated to none. r²SCAN+rVV10 (cutoff 450 eV) chose the structures. PBEsol (420 eV), rev-vdW-DF2 (420 eV) and RPBE (420 eV) relaxed those again wherever they give a value, with no wider search. Each of these has its own lattice constant. In the DFT code each final energy had a search for lower electronic states with collinear spins, which doesn't try every magnetic order. There is no spin–orbit, zero-point or thermal term, and no vibrations were calculated. The free atom is in each method's lowest state, which needn't be the real atom's.", "search": "Each layer has one atom in the face's smallest cell. It was relaxed from each deep hollow of the best stack so far. Each method then relaxed the best again from a shifted start with no symmetry, while the other places may be saddles. The buried layer began as the first, with its atom and the substrate's top one swapped. The face's smallest cell allows nothing with a longer period, such as a slightly denser or looser layer, a dislocation, a ripple, or an alloy or antiferromagnetic order within a layer, any of which could lie lower. The clean face is unreconstructed too, which favours wetting where the real one reconstructs.", "definitions": "A layer's energy is the best stack's with it less the best without it, for each atom, over the unstrained bulk metal. If the first is negative, a whole layer is lower than large islands on this bare surface, so the metal wets it in equilibrium. If it's positive, this pseudomorphic layer alone doesn't wet.", "known_errors": "This method missed our own mark against measurements. In r²SCAN+rVV10 the first layer's sign gave the observed growth in 29 of 35 pairs, and wrongly said 'wets' in 1 and 'does not wet' in 5, while guessing that metals alone are wetted gets 29. Most of the latter misses are cobalt's. Real growth needn't be in equilibrium, and no nitride or carbide was among those pairs. On twelve of their own faces, metals' layers, which should be zero, were within 0.04 eV of it (about 1% of their cohesive energies). The smallest cell can hold a layer that isn't stable. Growing a stack layer by layer can miss a lower one. ", "doubts": ["Some of these results are doubtful; see the notes after them."], "layers'_energies_over_the_bulk_metal_eV": {"layer 1": {"r²SCAN+rVV10": -1.69, "PBEsol": -1.58, "rev-vdW-DF2": -1.52, "RPBE": -1.45}, "layer 2": {"r²SCAN+rVV10": 0.16, "PBEsol": 0.13, "rev-vdW-DF2": 0.12, "RPBE": 0.16}, "layer 3": {"r²SCAN+rVV10": 0.11, "PBEsol": 0.09, "rev-vdW-DF2": 0.1, "RPBE": 0.1}}, "agreement_on_the_sign": {"layer 1": "all 4 methods agree", "layer 2": "all 4 methods agree", "layer 3": "all 4 methods agree"}, "first_layer's_change_of_the_surface_energy_J_per_m2": {"r²SCAN+rVV10": -2.72, "PBEsol": -2.54, "rev-vdW-DF2": -2.42, "RPBE": -2.28}, "first_layer's_binding_against_free_atoms_eV": {"r²SCAN+rVV10": 8.38, "PBEsol": 8.64, "rev-vdW-DF2": 8.0, "RPBE": 7.35}, "first_layer_buried_under_the_substrate's_top_layer_over_lying_on_it_eV": {"r²SCAN+rVV10": 2.02, "PBEsol": 1.98, "rev-vdW-DF2": 1.87, "RPBE": 1.87}, "free_atom's_unpaired_electrons": {"r²SCAN+rVV10": 2.0, "PBEsol": 2.0, "rev-vdW-DF2": 2.0, "RPBE": 2.0}, "bulk_metal_cohesive_energy_eV": {"r²SCAN+rVV10": 6.69, "PBEsol": 7.06, "rev-vdW-DF2": 6.48, "RPBE": 5.89}, "in_r²SCAN+rVV10": {"surface_cell_ang": [[3.162, 0.0], [0.0, 3.162]], "bulk_metal": "hcp, with a = 3.186 Å and c = 5.025 Å", "principal_strains_of_the_layers_percent": {"against fcc (100) at the same volume per atom": [0.4, 0.4]}, "clean_slab": {"work_function_eV": 4.2}, "with 1 layer": {"neighbours_beneath_from_the_first_layer_up": ["4 W at 2.80 Å and 1 W at 3.24 Å, and straight above W at a depth of 3.24 Å"], "bader_charges_from_the_first_layer_up_e": [0.83], "Hirshfeld_moments_from_the_first_layer_up_muB": [-0.01], "top_layer's_d_band_centre_within_-10_to_8_eV_of_the_Fermi_level_eV": 1.5, "work_function_eV": 4.15, "atoms_ang": ["W 0.000 0.000 2.000", "W 1.581 1.581 3.581", "W 0.000 0.000 5.156", "W 1.581 1.581 6.734", "W 0.000 0.000 8.314", "W 1.581 1.581 9.892", "W 0.000 0.000 11.482", "W 1.581 1.581 13.033", "W 0.000 0.000 14.659", "W 1.581 1.581 16.208", "Hf 3.162 3.162 17.902"]}, "with 2 layers": {"neighbours_beneath_from_the_first_layer_up": ["4 W at 2.89 Å and 1 W at 3.35 Å, and straight above W at a depth of 3.35 Å", "4 Hf at 3.02 Å, and straight above W at a depth of 3.86 Å"], "bader_charges_from_the_first_layer_up_e": [0.88, -0.22], "Hirshfeld_moments_from_the_first_layer_up_muB": [-0.03, -0.59], "top_layer's_d_band_centre_within_-10_to_8_eV_of_the_Fermi_level_eV": 1.9, "work_function_eV": 4.23, "atoms_ang": ["W 0.000 0.000 2.000", "W 1.581 1.581 3.581", "W 0.000 0.000 5.153", "W 1.581 1.581 6.736", "W 0.000 0.000 8.310", "W 1.581 1.581 9.893", "W 0.000 0.000 11.476", "W 1.581 1.581 13.039", "W 0.000 0.000 14.654", "W 1.581 1.581 16.170", "Hf 3.162 3.162 18.005", "Hf 4.742 4.742 20.031"]}, "with 3 layers": {"neighbours_beneath_from_the_first_layer_up": ["4 W at 2.87 Å and 1 W at 3.32 Å, and straight above W at a depth of 3.32 Å", "4 Hf at 3.17 Å, and straight above W at a depth of 4.05 Å", "4 Hf at 3.02 Å, and straight above Hf at a depth of 4.29 Å"], "Hirshfeld_moments_from_the_first_layer_up_muB": [-0.37, -0.33, -0.62], "top_layer's_d_band_centre_within_-10_to_8_eV_of_the_Fermi_level_eV": 1.72, "work_function_eV": 4.23, "atoms_ang": ["W 0.000 0.000 2.000", "W 1.581 1.581 3.581", "W 0.000 0.000 5.154", "W 1.581 1.581 6.735", "W 0.000 0.000 8.313", "W 1.581 1.581 9.892", "W 0.000 0.000 11.480", "W 1.581 1.581 13.038", "W 0.000 0.000 14.655", "W 1.581 1.581 16.180", "Hf 3.162 3.162 17.973", "Hf 4.742 4.742 20.226", "Hf 6.323 6.323 22.260"]}, "with the buried layer": {"top_atoms_ang": ["W 1.581 1.581 13.070", "W 0.000 0.000 14.593", "Hf 1.581 1.581 16.379", "W 3.162 3.162 18.068"]}}, "notes_on_the_results": {"doubts": ["The program questioned the state or energy of the buried layer in RPBE (unconfirmed_state).", "The clean slab is magnetic in r²SCAN+rVV10, which may be an artefact, and the energies there include whatever of that magnetism the metal quenches."]}, "run_times": ["r²SCAN+rVV10 relaxation of a bulk metal in the DFT code, 2 runs (1 to 2 atoms): 9 to 16 s each on 8 vCPUs (AMD EPYC).", "r²SCAN+rVV10 relaxation of a clean slab (10 atoms): 188 s on 16 vCPUs (AMD EPYC).", "r²SCAN+rVV10 relaxation of whole layers, with the search for lower states, in the DFT code, 4 runs (11 to 13 atoms): 259 to 640 s each on 8 vCPUs (AMD EPYC).", "r²SCAN+rVV10 relaxation of whole layers from a shifted start, with no symmetry, in the DFT code, 8 runs (11 to 13 atoms): 250 to 764 s each on 8 vCPUs (AMD EPYC).", "PBEsol relaxation of a bulk metal in the DFT code, 2 runs (1 to 2 atoms): 8 to 10 s each on 8 vCPUs (AMD EPYC).", "PBEsol relaxation of a clean slab (10 atoms): 10 s on 16 vCPUs (AMD EPYC).", "PBEsol relaxation of whole layers, with the search for lower states, in the DFT code, 4 runs (11 to 13 atoms): 127 to 204 s each on 8 vCPUs (AMD EPYC).", "PBEsol relaxation of whole layers from a shifted start, with no symmetry, in the DFT code, 4 runs (11 to 13 atoms): 53 to 218 s each on 8 vCPUs (AMD EPYC).", "rev-vdW-DF2 relaxation of a bulk metal in the DFT code, 2 runs (1 to 2 atoms): 12 s each on 8 vCPUs (AMD EPYC).", "rev-vdW-DF2 relaxation of a clean slab (10 atoms): 11 s on 16 vCPUs (AMD EPYC).", "rev-vdW-DF2 relaxation of whole layers, with the search for lower states, in the DFT code, 4 runs (11 to 13 atoms): 91 to 271 s each on 8 vCPUs (AMD EPYC).", "rev-vdW-DF2 relaxation of whole layers from a shifted start, with no symmetry, in the DFT code, 4 runs (11 to 13 atoms): 89 to 275 s each on 8 vCPUs (AMD EPYC).", "RPBE relaxation of a bulk metal in the DFT code, 2 runs (1 to 2 atoms): 7 to 22 s each on 8 vCPUs (AMD EPYC).", "RPBE relaxation of a clean slab (10 atoms): 12 s on 16 vCPUs (AMD EPYC).", "RPBE relaxation of whole layers, with the search for lower states, in the DFT code, 4 runs (11 to 13 atoms): 159 to 299 s each on 8 vCPUs (AMD EPYC, Intel Xeon).", "RPBE relaxation of whole layers from a shifted start, with no symmetry, in the DFT code, 4 runs (11 to 13 atoms): 63 to 193 s each on 8 vCPUs (AMD EPYC).", "r²SCAN+rVV10 single point of a clean slab, with the search for lower states, in the DFT code (10 atoms): 193 s on 16 vCPUs (AMD EPYC).", "r²SCAN+rVV10 states of a free atom in the DFT code (1 atoms): 61 s on 8 vCPUs (AMD EPYC).", "PBEsol single point of a clean slab, with the search for lower states, in the DFT code (10 atoms): 49 s on 16 vCPUs (AMD EPYC).", "PBEsol states of a free atom in the DFT code (1 atoms): 22 s on 8 vCPUs (AMD EPYC).", "rev-vdW-DF2 single point of a clean slab, with the search for lower states, in the DFT code (10 atoms): 43 s on 16 vCPUs (AMD EPYC).", "rev-vdW-DF2 states of a free atom in the DFT code (1 atoms): 70 s on 8 vCPUs (Intel Xeon).", "RPBE single point of a clean slab, with the search for lower states, in the DFT code (10 atoms): 49 s on 16 vCPUs (AMD EPYC).", "RPBE states of a free atom in the DFT code (1 atoms): 27 s on 8 vCPUs (AMD EPYC)."]}